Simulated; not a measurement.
{"property": "nucleation of a metal on a surface: a small cluster, flat against heaped", "metal": "Mn", "atoms": 2, "substrate": "bare β-Si₃N₄(0001)", "series": ["Mn clusters on bare β-Si₃N₄(0001), by the number of atoms", "Clusters of 2 atoms on bare β-Si₃N₄(0001), by the metal", "Clusters of 2 Mn atoms, by the substrate"], "slab": "The slab was cut from the bulk crystal, with five atomic planes. Its lowest layers are held at the bulk's places, and their cut bonds are capped with H. Its top was annealed with the learned potential PET-MAD-S 1.6, and r²SCAN+rVV10 then chose among several forms. Its cell has 123 atoms. This is the cleaved face, whose threefold Si and twofold N atoms have states in the gap. The crystal's own narrow channels run straight through the slab, to its held back. So a structure in which the slab's atoms have moved far can count some of that gain as binding.", "method": "Plane-wave PAW DFT, with a dipole correction, a 2×2 k-mesh and 0.03 eV of Gaussian smearing, from which the energies are extrapolated to none. r²SCAN+rVV10 (cutoff 510 eV) chose the structures. PBEsol (510 eV) and rev-vdW-DF2 (510 eV) relaxed those again wherever they give a value, with no wider search. All are on r²SCAN+rVV10's lattice. HSE06+D3(BJ) (510 eV) gives single points on r²SCAN+rVV10's structures. In the DFT code each final energy had a search for lower electronic states with collinear spins, which doesn't try every magnetic order. There is no spin–orbit, zero-point or thermal term, and no vibrations were calculated. The free atom is in each method's lowest state, which needn't be the real atom's.", "search": "The learned potentials PET-MAD-S v1.6.0 and PET-OMat-S v1.0.0 (with D3) and a third one relaxed 350 random, grown and altered starts, and any that split or came within 4.3 Å of its periodic image was dropped. r²SCAN+rVV10 at 450 eV on a 1×1 k-mesh shifted off Γ began to relax 9 of their low structures, and went on with 5, of which 1 had the full settings. A potential also chose some of the relaxations' steps, but every structure here ends on DFT's own forces (at most 0.06 eV/Å, or 0.08 in the other relaxed methods).", "definitions": "A cluster is heaped if an atom sits on top of others, or stands over 1.2 Å above one and clearly further from the slab, so an upright one counts. Any other is called flat, and can be tilted, puckered or even three-dimensional. Either may be a saddle. One under which a bond of the slab has parted counts apart, as reacted. Reactions, alloying and defects weren't searched for. But for their difference, the energies are of the lower of flat and heaped, and a positive binding is a gain.", "known_errors": "This method missed our own marks against measurements. In r²SCAN+rVV10, dimers' binding on metals had a median error of 47% (0.09 eV; always guessing the measured median gives 34%), too strong in 6 of 14, with the right sign in 10 of 11 changes over 0.1 eV. Lone atoms' binding, nearly all on metals, had a median error of 26% (0.53 eV; always guessing the measured median gives 15%), too strong in 21 of 26, with the right sign in 48 of 62 changes over 0.1 eV. Whether the flat cluster of six is the lower gave the observed wetting in 50 of 59 pairs, and wrongly said 'wets' in 9 and 'does not wet' in 0, while guessing that metals alone are wetted gets 50. No nitride, silica or passivated face was among these. A search of twice the effort from another seed, on 25 random pairs of this sort, ended over 0.1 eV lower for 8 of 129 structures and as much higher for 1 (by at most 1.2 eV, or 11% of that one's binding against free atoms). It found 6 forms that the first hadn't, and missed 3. With a denser mesh (and a metal one layer thicker) or a wider sheet, the binding per atom of 12 clusters of four against free atoms moved by at most 0.09 eV (2%). Heaped less flat moved by at most 0.11 eV (10% of its mean size), but for one case whose new search missed the lowest heap, by 2.0 eV.", "energies_eV": {"binding per atom, against lone adatoms": {"r²SCAN+rVV10": -0.68, "PBEsol": -0.43, "rev-vdW-DF2": -0.55, "HSE06+D3(BJ)": -0.62}, "binding of the last atom, against a lone adatom": {"r²SCAN+rVV10": -1.37, "PBEsol": -0.85, "rev-vdW-DF2": -1.1, "HSE06+D3(BJ)": -1.24}, "binding per atom, against free atoms": {"r²SCAN+rVV10": 3.8, "PBEsol": 4.36, "rev-vdW-DF2": 3.71, "HSE06+D3(BJ)": 3.53}}, "agreement_on_the_sign": {"binding per atom, against lone adatoms": "all 4 methods agree"}, "changes_of_form": ["Of the flat structures that r²SCAN+rVV10 followed, 4 fell apart. So the one that is given may be barely stable, or a saddle."], "forms_not_found": {"heaped": "Of the heaped structures that r²SCAN+rVV10 followed, 2 became flat."}, "structures_in_r²SCAN+rVV10": {"surface_cell_ang": [[13.16, 0.0], [-6.58, 11.4]], "flat": {"shape": "a line", "raised_atoms": 0, "distances_between_neighbours_ang": [2.65], "each_atom's_nearest_in_the_slab_ang": ["N 1.96", "N 2.11, N 2.15"], "heights_over_the_clean_slab's_highest_atom_but_H_ang": [1.18, 0.42], "largest_move_of_a_slab_atom_but_H_ang": 0.5, "bader_charge_e": 1.71, "atoms'_Hirshfeld_moments_muB": [4.4, -4.4], "moment_of_the_cell_muB": 0.0, "highest_filled_and_lowest_empty_level_on_the_mesh_from_the_vacuum_eV": [-4.86, -3.55], "binding_within_the_cluster_lifted_off_and_frozen_eV": 0.6, "binding_of_that_frozen_cluster_to_the_slab_eV": 7.01, "distance_to_its_periodic_image_ang": 10.7, "atoms_from_its_middle_ang": ["Mn 1.26 0.19 0.38", "Mn -1.26 -0.19 -0.38"], "nearest_slab_atoms_ang": ["N 1.26 -1.06 -1.12", "N -2.95 -1.25 -1.06", "N -1.34 1.86 -1.05", "Si 0.37 2.01 -0.96", "Si 0.07 -2.27 -0.93", "Si -3.94 0.01 -1.35", "Si 1.65 -0.22 -2.54", "N -0.84 -2.40 -2.47", "N 0.95 1.37 -2.53", "Si -2.56 -2.23 -2.44", "N -3.45 1.05 -2.57", "Si -2.25 2.33 -2.42"]}}, "states_in_HSE06+D3(BJ)": {"flat": {"moment_of_the_cell_muB": 0.0, "highest_filled_and_lowest_empty_level_on_the_mesh_from_the_vacuum_eV": [-5.11, -3.06]}, "clean slab": {"band_edges_from_the_vacuum_on_a_3x3_mesh_through_Gamma_eV": [-6.75, -3.02]}}, "lone_adatom": {"binding_against_the_free_atom_eV": {"r²SCAN+rVV10": 4.49, "PBEsol": 4.79, "rev-vdW-DF2": 4.25, "HSE06+D3(BJ)": 4.15}, "in_r²SCAN+rVV10": {"each_atom's_nearest_in_the_slab_ang": ["N 2.04, N 2.14, N 2.26"], "heights_over_the_clean_slab's_highest_atom_but_H_ang": [0.17], "largest_move_of_a_slab_atom_but_H_ang": 0.37, "bader_charge_e": 1.22, "atoms'_Hirshfeld_moments_muB": [4.1], "moment_of_the_cell_muB": 3.0, "highest_filled_and_lowest_empty_level_on_the_mesh_from_the_vacuum_eV": [-5.44, -3.54]}}, "free_atom's_unpaired_electrons": {"r²SCAN+rVV10": 5.0, "PBEsol": 5.0, "rev-vdW-DF2": 5.0, "HSE06+D3(BJ)": 5.0}, "clean_slab_in_r²SCAN+rVV10": {"band_edges_from_the_vacuum_on_a_3x3_mesh_through_Gamma_eV": [-6.19, -3.34]}, "run_times": ["relaxations with a learned potential, and not DFT, 5 runs (124 to 125 atoms): 1 to 11 s each on one shared H100.", "search for a cluster's structures on the learned potential PET-MAD-S v1.6.0, 2 runs (124 to 125 atoms): 289 to 1,137 s each on 8 vCPUs (AMD EPYC, Intel Xeon).", "search for a cluster's structures on the learned potential PET-OMat-S v1.0.0, 2 runs (124 to 125 atoms): 269 to 611 s each on 8 vCPUs (AMD EPYC).", "r²SCAN+rVV10 points of a first look at a cluster, in the DFT code, 8 runs (124 to 125 atoms): 87 to 294 s each on 8 vCPUs (AMD EPYC, AMD EPYC 9755, Intel Xeon).", "r²SCAN+rVV10 points of a first look at a cluster (first steps chosen on PET-MAD-S v1.6.0, corrected to them), in the DFT code, 5 runs (124 to 125 atoms): 190 to 417 s each on 8 vCPUs (AMD EPYC, AMD EPYC 9755, Intel Xeon).", "r²SCAN+rVV10 points of a first look at a cluster (first steps chosen on PET-OMat-S v1.0.0, corrected to them), in the DFT code, 4 runs (124 to 125 atoms): 158 to 443 s each on 8 vCPUs (Intel Xeon).", "r²SCAN+rVV10 points that relax a cluster (first steps chosen on PET-OMat-S v1.0.0, corrected to them), in the DFT code, 2 runs (124 to 125 atoms): 328 to 515 s each on 8 vCPUs (AMD EPYC 9755, Intel Xeon).", "r²SCAN+rVV10 points that relax a cluster (first steps chosen on PET-MAD-S v1.6.0, corrected to them), in the DFT code, 5 runs (124 to 125 atoms): 386 to 672 s each on 8 vCPUs (AMD EPYC, AMD EPYC 9755).", "r²SCAN+rVV10 points that relax a cluster, in the DFT code, 2 runs (124 to 125 atoms): 184 to 1,203 s each on 8 vCPUs (AMD EPYC, Intel Xeon).", "r²SCAN+rVV10 points that relax a cluster, with the search for lower states (first steps chosen on PET-MAD-S v1.6.0, corrected to them), in the DFT code (125 atoms): 325 s on 16 vCPUs (AMD EPYC).", "PBEsol points that relax a cluster, with the search for lower states (first steps chosen on PET-MAD-S v1.6.0, corrected to them), in the DFT code (125 atoms): 1,450 s on 16 vCPUs (Intel Xeon).", "rev-vdW-DF2 points that relax a cluster, with the search for lower states (first steps chosen on PET-MAD-S v1.6.0, corrected to them), in the DFT code (125 atoms): 335 s on 16 vCPUs (AMD EPYC).", "HSE06+D3(BJ) single point of a cluster on its slab, with the search for lower states, in the DFT code, 2 runs (124 to 125 atoms): 38 to 66 s each on one H100.", "r²SCAN+rVV10 single points of a cluster lifted off its slab, with the search for lower states, in the DFT code (2 atoms): 446 s on 8 vCPUs (Intel Xeon).", "r²SCAN+rVV10 relaxation of a clean slab (123 atoms): 102 s on 16 vCPUs (AMD EPYC).", "test of whether clusters break a slab's bonds, on the learned potential PET-MAD-S v1.6.0 (127 atoms): 441 s on 4 vCPUs (Intel Xeon).", "test of whether clusters break a slab's bonds, on the learned potential PET-OMat-S v1.0.0 (127 atoms): 326 s on 4 vCPUs (Intel Xeon).", "drawing of a cluster's random starts, 14 runs (124 to 129 atoms): 2 to 6 s each on 4 vCPUs (AMD EPYC, Intel Xeon).", "r²SCAN+rVV10 points that relax a cluster, with the search for lower states (first steps chosen on PET-OMat-S v1.0.0, corrected to them), in the DFT code (124 atoms): 780 s on 16 vCPUs (Intel Xeon).", "PBEsol relaxation of a clean slab, 2 runs (123 atoms): 16 to 69 s each on 16 vCPUs (AMD EPYC).", "PBEsol points that relax a cluster, with the search for lower states (first steps chosen on PET-OMat-S v1.0.0, corrected to them), in the DFT code (124 atoms): 237 s on 16 vCPUs (Intel Xeon).", "rev-vdW-DF2 relaxation of a clean slab, 2 runs (123 atoms): 26 to 96 s each on 16 vCPUs (AMD EPYC).", "rev-vdW-DF2 points that relax a cluster, with the search for lower states (first steps chosen on PET-OMat-S v1.0.0, corrected to them), in the DFT code (124 atoms): 382 s on 16 vCPUs (Intel Xeon).", "r²SCAN+rVV10 single point of a clean slab, with the search for lower states, in the DFT code (123 atoms): 106 s on 16 vCPUs (AMD EPYC).", "r²SCAN+rVV10 states of a free atom in the DFT code (1 atoms): 39 s on 8 vCPUs (AMD EPYC).", "r²SCAN+rVV10 single point of a clean slab, for its band edges, in the DFT code (123 atoms): 8 s on one H200.", "PBEsol single point of a clean slab, with the search for lower states, in the DFT code (123 atoms): 71 s on 16 vCPUs (AMD EPYC).", "PBEsol states of a free atom in the DFT code (1 atoms): 24 s on 8 vCPUs (Intel Xeon).", "rev-vdW-DF2 single point of a clean slab, with the search for lower states, in the DFT code (123 atoms): 98 s on 16 vCPUs (AMD EPYC).", "rev-vdW-DF2 states of a free atom in the DFT code (1 atoms): 78 s on 8 vCPUs (Intel Xeon).", "HSE06+D3(BJ) single point of a clean slab, with the search for lower states, in the DFT code (123 atoms): 38 s on one H100.", "HSE06+D3(BJ) states of a free atom in the DFT code (1 atoms): 58 s on 8 vCPUs (Intel Xeon).", "HSE06+D3(BJ) single point of a clean slab, for its band edges, in the DFT code (123 atoms): 11 s on one H100."]}